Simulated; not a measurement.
{"series": "Thermal ALD from Co(CO)3(NO) and SiH4 and then H2", "what_changes": "the film or its face", "about": "These values are gathered from the members' own records, and the series may have further members that aren't given here. A pair of members is compared in the methods that have both. The methods disagree on it if two put it in opposite orders, each by more than any stated margin, and it's otherwise too close to tell if one is within that margin. Signs are counted likewise. A percentage is null where the mean size is within the margin. Agreement between methods doesn't show that they're right.", "quantities": [{"quantity": "the width of the film's window of self-limited growth up to 400 °C, in K (25 for each temperature in it)", "methods_and_checks": ["Our own mean-field simulations of thermal ALD on one face of the film, every 25 °C from 50 to 650 °C, with rate constants from plane-wave DFT: rev-vdW-DF2's structures and vibrations, and each functional's single points. Doses are 10 Pa of the precursor for 2 s and 100 Pa of each co-reactant for 10 s. optB88-vdW is close kin to rev-vdW-DF2, and RPBE has no dispersion, which can give a molecule a false barrier to landing. The model has only the film's own surface and buries free carbon only where a quantity says so, so it can miss the decomposition that ends a real window. It assumes that by-products never return, so that an uphill cycle can run, that a dose of Si or B limits itself, and that just one layer of a compound film can react in a cycle, and mixes freely. It also assumes that H and a co-reactant's own species don't crowd the precursor's, though in DFT's layers they do. Many windows rest on that, so a note gives rev-vdW-DF2's value with shared crowding where it differs. Each cycle has its own list of steps, whose choice can change a carbon-bearing precursor's growth hundreds of times, and decide whether there is any. A full layer can jam, since a step's products need their whole size in it, which can give a false lack of growth. Growth can be very sensitive to those sizes: making one residue 7% smaller cut one cycle's a hundredfold, and giving fragments that differ only in H their own sizes, in place of one, moved some onsets by over 200 K, in several functionals alike. Growth counts as the film's where it's near its composition, the precursor doesn't go on depositing with its residues, and no one foreign solid stays favoured, with over one atom a nm² of its foreign elements on the face, through all the doses (in unlimited growth, the precursor's) of the last cycle, or of most of the last ones where they swing. One usually is after some dose, so a real film may be impure. Growth doesn't count as self-limited where a longer dose of the precursor, or of a co-reactant with Al or Zn, was found to raise the deposit steeply, to several layers. All four functionals put every checked deposition from a halide, a carbonyl or RuO4 too far uphill, by about half of its enthalpy's mean size, so a lack of growth, or etching, may be false even where they agree. This model missed our pass mark against published processes (70% of each outcome right, and temperatures within 50 K, better than guessing their median and 75% in order). So did an earlier version, whose cases guided its changes. It ran at its own doses, on flat faces, and is fitted to no case, but wasn't built blind to any. Growth counted, self-limited or not, at any temperature that the paper tried, unless one foreign solid stayed favoured. The figures are rev-vdW-DF2's. Its new cases are too few for a pass. Of 6 processes that grew the metal, it grew it in 3, but all of those are just old cases with one more dose. In 6 that grew an oxide or a nitride, it grew no metal, but nothing else either. For 7 precursors, its temperatures of decomposition were a mean 219 K from the published ones (42% of the absolute temperature; +162 K with its sign), or 120 K (23%; +40 K) if their carbon can become graphite, against 85 K for guessing their median. Many of the published ones are only upper bounds, and one is disputed. On the old cases, which are no test of the changes, it grew the metal in 19 of the 24 that did (RPBE in 4, and rev-vdW-DF2 in 2 if every adsorbate crowds every other), and wrongly in 3 of the 11 that didn't. It was off by 78 K (16%; +58 K) in 18 lowest reported temperatures of growth, against 47 K for guessing, and by 267 K (50%; +255 K) in 8 of decomposition, or 126 K (24%; +37 K) with graphite, against 86 K. Temperatures outside 50 to 650 °C count as those ends, and without graphite 9 of the 15 precursors didn't decompose below 650 °C. Most of the processes that grew the metal burn the ligands of Ru, Rh or Ir, and none confirms the model's growth from a chloride, or of a silicide or an aluminide. The model also missed our pass mark on published processes for Co, Cu, Ni, Pt, W and four nitrides, with no silicide or aluminide among them. They were listed beforehand, but the model was then changed after runs on closely related cycles, and a few weren't calculated. In rev-vdW-DF2 it grew the metal in 13 of 15 that did (7 if every adsorbate crowds every other, and 4 in RPBE), though two of those were only a Cu precursor's own decomposition. The count stayed at 13 until more of nitrogen's steps were added, which made it 14, but that came after these results had been seen, so the gain is no test. It grew the metal in just 2 of 12 more that had been set aside as poorer tests. It grew a conducting nitride in 2 of 10 that did, and only from 450 °C. Of 28 that gave an oxide, another nitride or nothing, it wrongly grew the conductor in 11 (4 with that crowding), and nothing in 14. With O₂ or O₃ as the only co-reactant, all 12 processes of Co, Cu, Ni and W really gave oxides, but it gave the metal in 7. It was off by a mean 122 K (23% of the absolute temperature; +89 K with its sign) in 11 lowest reported temperatures of growth, most of all on the nitrides, against 79 K for guessing their median. In 11 temperatures of decomposition, many only bounds and none on Cu or Ni, it was off by 264 K (51%; +264 K), or 135 K (26%; +84 K) with graphite, against 66 K. Those figures count as 650 °C the 2 that didn't grow below that, and the 7 that didn't decompose (1 with graphite)."], "members": [{"member": "CoSi(100)", "note": "Any metal from the precursor by itself grows at this compound face's rates, though it would soon cover the face, so such growth may be false. The precursor's carbon has no sink in the model's main runs, so any that stays shuts the face, and limits the growth by assumption. A lack of deposition by the precursor alone, or a window's upper end, is therefore no sign that it's stable. In the other limit, if its carbon can also become graphite with no barrier, which may be too easy, the precursor alone first goes on depositing at 200 °C in rev-vdW-DF2. Only bare C atoms and chains become graphite, so any other fragments can jam the face, and delay that by over 100 K. Growth counts as self-limited at 350 to 425 °C in optB88-vdW, but may not be saturated, since at up to 100 K less the deposit rises steeply with a longer dose. At 150 °C in r²SCAN+rVV10 the cycles don't settle, but swing, and their mean is given. Such swings need the model's uniform layer, and may not be real. In rev-vdW-DF2 at 200 to 400 °C a dose converts or removes nearly all of the main solid in the one layer within reach, so with a deeper reach it might go on. Near or below the simulated amounts of O*, DFT's layers rebuild the face or react, so their saturation is unsure, and a real face may go on reacting.", "rev-vdW-DF2": 0.0, "r²SCAN+rVV10": 0.0, "optB88-vdW": 0.0, "RPBE": 0.0}, {"member": "CoSi₂(110)", "note": "The precursor's carbon has no sink in the model's main runs, so any that stays shuts the face, and limits the growth by assumption. A lack of deposition by the precursor alone, or a window's upper end, is therefore no sign that it's stable. In the other limit, if its carbon can also become graphite with no barrier, which may be too easy, the precursor alone still stops up to 650 °C in rev-vdW-DF2. Other residues, or fragments that don't reach bare C, can still shut the face, so that is no sign of stability either. Near or below the simulated amounts of N* and O*, DFT's layers rebuild the face or react, so their saturation is unsure, and a real face may go on reacting.", "rev-vdW-DF2": 0.0, "r²SCAN+rVV10": 0.0, "optB88-vdW": 0.0, "RPBE": 0.0}, {"member": "CoSi₂(111)", "note": "With shared crowding, 0 K. At 400 °C rev-vdW-DF2 favours solid SiO2 after Co(CO)3(NO), by 0.65 eV an atom; and SiO2 after SiH4, by 0.95 eV an atom. The model keeps such atoms on top, for another dose to remove, so a real film may be less pure, or that solid. The precursor's carbon has no sink in the model's main runs, so any that stays shuts the face, and limits the growth by assumption. A lack of deposition by the precursor alone, or a window's upper end, is therefore no sign that it's stable. In the other limit, if its carbon can also become graphite with no barrier, which may be too easy, the precursor alone still stops up to 650 °C in rev-vdW-DF2. Other residues, or fragments that don't reach bare C, can still shut the face, so that is no sign of stability either. Near or below the simulated amounts of O*, DFT's layers rebuild the face or react, so their saturation is unsure, and a real face may go on reacting.", "rev-vdW-DF2": 25.0, "r²SCAN+rVV10": 0.0, "optB88-vdW": 0.0, "RPBE": 0.0}], "agreement": {"margin": 25.0, "all methods but RPBE": {"on_each_member's_sign": {"agree": 0, "disagree": 0, "too_close_to_tell": 3}, "on_each_pair's_order": {"agree": 0, "disagree": 0, "too_close_to_tell": 3}}, "all methods": {"on_each_member's_sign": {"agree": 0, "disagree": 0, "too_close_to_tell": 3}, "on_each_pair's_order": {"agree": 0, "disagree": 0, "too_close_to_tell": 3}}, "r²SCAN+rVV10 against rev-vdW-DF2": {"on_each_member's_sign": {"agree": 0, "disagree": 0, "too_close_to_tell": 3}, "on_each_pair's_order": {"agree": 0, "disagree": 0, "too_close_to_tell": 3}, "mean_difference": -8.33, "mean_absolute_difference_as_percent_of_the_mean_size": null, "mean_absolute_difference_in_changes_between_members_as_percent_of_their_mean_size": null}, "optB88-vdW against rev-vdW-DF2": {"on_each_member's_sign": {"agree": 0, "disagree": 0, "too_close_to_tell": 3}, "on_each_pair's_order": {"agree": 0, "disagree": 0, "too_close_to_tell": 3}, "mean_difference": -8.33, "mean_absolute_difference_as_percent_of_the_mean_size": null, "mean_absolute_difference_in_changes_between_members_as_percent_of_their_mean_size": null}, "RPBE against rev-vdW-DF2": {"on_each_member's_sign": {"agree": 0, "disagree": 0, "too_close_to_tell": 3}, "on_each_pair's_order": {"agree": 0, "disagree": 0, "too_close_to_tell": 3}, "mean_difference": -8.33, "mean_absolute_difference_as_percent_of_the_mean_size": null, "mean_absolute_difference_in_changes_between_members_as_percent_of_their_mean_size": null}}}]}